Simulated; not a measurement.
{"property": "segregation of a dopant, solute or vacancy to a planar fault", "host": "SiC", "host_structure": "4H", "fault": "quadruple Shockley stacking fault (4,4) on (0 0 0 1)", "guest": "interstitial Li, at a charge of +1", "series": ["Interstitials at the quadruple Shockley stacking fault (4,4) on (0 0 0 1) in 4H-SiC"], "definition": "A segregation energy is that of the cell with the guest at a site, less that with it at the reference, 12.3 Å from the fault's middle. A negative one means that the fault binds the guest. The fault's numbers are Zhdanov's, counted towards the Si face. The cell has a uniform background of opposite charge, and no free carriers. The record is for this charge alone, which needn't be the stable one. The fault is polar: in r²SCAN an electron's potential energy steps by −0.251 eV across it, as the height rises towards the cation face. So a positive guest lies 0.251 eV higher anywhere above the fault, until free carriers screen the step. Its energies are shifted to count from the crystal on the other side, with the repeated cell's own field taken out. Every method takes r²SCAN's step, so they agree more than they otherwise would. ", "method": "r²SCAN in VASP 6.6.1, with plane waves and PAW, in a fixed periodic cell of 288 sites, in which the faults lie 30 Å apart and the guest 10.7 Å from its images. The learned potential PET-MAD, which knows no charge, relaxed 37 starts, in the empty spheres and bonds near the fault and far from it. r²SCAN relaxed every atom from 28 starts, among them the potential's lowest forms, shaken and without symmetry. It took the PAW files C, Si and Li_sv, and our own optimiser moved the atoms. Any Bader charges are critic2's, on VASP's grid, and any moments are within the PAW spheres. The plane waves had a cutoff of 520 eV, with Gaussian smearing of 0.01 eV, and energies are taken to zero width. The k-mesh was 2×2×1, shifted off Γ. Each final structure was run with and without spin, unless it had closed shells and a gap of over 0.4 eV, and the lower state kept. HSE06 and PBEsol repeated the main sites as single points on r²SCAN's structures, at 520 and 520 eV. The structures were scaled by 1.001 for PBEsol, which brings the pure host to that functional's own volume. HSE06 began from r²SCAN's spin, at the one k-point (¼, ¼, ¼) and with a coarser grid for the orbitals, and its energies add r²SCAN's change from those to its own mesh and grid. There is no spin–orbit coupling, and no vibration or temperature. Neighbours are listed out to 2.30 Å, or to 1.22 times the nearest one's distance if that is more. The clean fault's and the perfect crystal's values are from smaller cells, with their own meshes and cutoffs. VASP's warning BRMIX is harmless where it comes from starting a charged cell with neutral atoms' densities.", "known_errors": "No segregation energy has been checked against a measurement. Wider or longer cells moved ten guests' energies by 0.003 eV (3%) on average, and at most by 0.019. A search with about three times the starts, and harder shakes, changed one of 32 cases drawn at random by over 0.01 eV: an interstitial H, by 0.08. None of those guests had a lone pair. Any checks and tests that are quoted were made in another program, our DFT code, on like cells. On 33 cases in semiconductors, the two programs' segregation energies differed on average by 0.005 eV (2%) in r²SCAN and 0.004 (2%) in HSE06, and at most by 0.04 of 1.5 eV.", "doubts": ["Some of these results are doubtful; see the notes after them."], "segregation_energy_on_the_lowest_site_found_near_the_fault's_middle_eV": {"r2SCAN": 0.066, "HSE06": 0.065, "PBEsol": 0.063}, "agreement": "The methods agree on the sign. They span 0.003, or 5% of their mean size.", "sites": [{"height_ang": 0.16, "segregation_energy_eV": {"r2SCAN": 0.314}, "r2SCAN": {"neighbours_ang": "3 C at 1.945, 3 Si at 2.196, 3 Si at 2.342", "bader_charge_e": 0.8, "gap_on_a_mesh_that_misses_the_band_edges_eV": 2.23}}, {"height_ang": -2.21, "segregation_energy_eV": {"r2SCAN": 0.121, "HSE06": 0.123, "PBEsol": 0.12}, "r2SCAN": {"neighbours_ang": "4 C at 1.890, 6 Si at 2.264", "bader_charge_e": 0.8, "gap_on_a_mesh_that_misses_the_band_edges_eV": 2.17}}, {"height_ang": 2.21, "segregation_energy_eV": {"r2SCAN": 1.526}, "r2SCAN": {"neighbours_ang": "1 Si at 2.032, 3 Si at 2.039, 3 C at 2.155, 3 C at 2.165", "bader_charge_e": 0.8, "gap_on_a_mesh_that_misses_the_band_edges_eV": 2.16}}, {"height_ang": 2.83, "segregation_energy_eV": {"r2SCAN": 0.138}, "r2SCAN": {"neighbours_ang": "4 C at 1.890, 6 Si at 2.263", "bader_charge_e": 0.8, "gap_on_a_mesh_that_misses_the_band_edges_eV": 2.12}}, {"height_ang": -2.83, "segregation_energy_eV": {"r2SCAN": 1.512}, "r2SCAN": {"neighbours_ang": "1 Si at 2.033, 3 Si at 2.040, 1 C at 2.149, 4 C at 2.160, 1 C at 2.173", "bader_charge_e": 0.8, "gap_on_a_mesh_that_misses_the_band_edges_eV": 2.15}}, {"height_ang": 4.72, "segregation_energy_eV": {"r2SCAN": 1.59}, "r2SCAN": {"neighbours_ang": "3 Si at 2.035, 1 Si at 2.041, 2 C at 2.154, 2 C at 2.162, 2 C at 2.168", "bader_charge_e": 0.8, "gap_on_a_mesh_that_misses_the_band_edges_eV": 2.07}}, {"height_ang": -4.73, "segregation_energy_eV": {"r2SCAN": 0.066, "HSE06": 0.065, "PBEsol": 0.063}, "r2SCAN": {"neighbours_ang": "4 C at 1.891, 5 Si at 2.263, 1 Si at 2.266", "bader_charge_e": 0.8, "gap_on_a_mesh_that_misses_the_band_edges_eV": 2.17}}, {"height_ang": -12.27, "role": "the reference", "stands_at_eV": 0.0, "r2SCAN": {"neighbours_ang": "4 C at 1.889, 6 Si at 2.265", "bader_charge_e": 0.8, "gap_on_a_mesh_that_misses_the_band_edges_eV": 2.48}}, {"height_ang": 12.27, "segregation_energy_eV": {"r2SCAN": 1.639}, "r2SCAN": {"neighbours_ang": "4 Si at 2.039, 3 C at 2.156, 3 C at 2.162", "bader_charge_e": 0.8, "gap_on_a_mesh_that_misses_the_band_edges_eV": 2.36}}, {"height_ang": 12.89, "segregation_energy_eV": {"r2SCAN": 0.252}, "r2SCAN": {"neighbours_ang": "4 C at 1.889, 5 Si at 2.264, 1 Si at 2.267", "bader_charge_e": 0.8, "gap_on_a_mesh_that_misses_the_band_edges_eV": 2.4}}, {"height_ang": -12.89, "segregation_energy_eV": {"r2SCAN": 1.386}, "r2SCAN": {"neighbours_ang": "2 Si at 2.034, 2 Si at 2.042, 1 C at 2.146, 4 C at 2.159, 1 C at 2.173", "bader_charge_e": 0.8, "gap_on_a_mesh_that_misses_the_band_edges_eV": 2.5}}, {"height_ang": -14.95, "segregation_energy_eV": {"r2SCAN": 0.185}, "r2SCAN": {"neighbours_ang": "2 C at 1.945, 1 C at 1.950, 2 Si at 2.193, 1 Si at 2.198, 2 Si at 2.343, 1 Si at 2.346", "bader_charge_e": 0.8, "gap_on_a_mesh_that_misses_the_band_edges_eV": 2.48}}], "clean_fault_r2SCAN": {"energy_mJ_per_m2": -4.2, "expansion_along_the_normal_ang": -0.015, "volume_for_each_site_ang3": 10.31}, "perfect_crystal_r2SCAN": {"space_group": "P6_3mc (186)", "unstrained_cell_to_which_the_indices_refer": {"a_ang": 3.076, "b_ang": 3.076, "c_ang": 10.071, "alpha": 90.0, "beta": 90.0, "gamma": 120.0}, "bulk_modulus_at_fixed_shape_and_sites_GPa": 228, "unstrained_gap_on_its_own_denser_mesh_eV": 2.61}, "structures_r2SCAN": {"about": "The atoms are those nearest the guest, in Å from it, with z along the fault's normal.", "cell_ang": [[9.228, -5.328, 0.0], [0.0, 10.655, 0.0], [0.0, 0.0, 30.199]], "at_a_height_of_-4.73_ang": ["Li 0.000 0.000 0.000", "C 1.541 0.889 0.635", "C -0.002 -0.001 -1.891", "C -1.544 0.889 0.635", "C -0.002 -1.782 0.635", "Si 1.596 0.921 -1.309", "Si -1.600 0.921 -1.308", "Si -0.002 -1.846 -1.308", "Si -0.002 1.844 1.313", "Si 1.596 -0.923 1.314", "Si -1.599 -0.923 1.313"], "at_the_reference": ["Li 0.000 0.000 0.000", "C 0.000 1.781 0.629", "C -1.543 -0.891 0.629", "C 1.543 -0.890 0.629", "C 0.000 0.000 -1.891", "Si 0.000 1.844 -1.313", "Si -1.597 -0.922 -1.313", "Si 1.597 -0.922 -1.313", "Si -1.597 0.922 1.315", "Si 1.597 0.922 1.315", "Si 0.000 -1.844 1.315"]}, "notes_on_the_results": {"doubts": ["The lowest is the outermost on the polar step's low side, so its energy is probably a part of that step, and would fall towards zero farther out."]}, "run_times": ["r²SCAN relaxation of the perfect crystal, in VASP (8 atoms): 614 s on 16 vCPUs (AMD EPYC).", "r²SCAN relaxation of a fault, with single points of it and of the perfect crystal, in VASP, 2 runs (24 to 48 atoms): 314 to 863 s each on 32 vCPUs (AMD EPYC).", "a search of a guest's sites and forms on the learned potential PET-MAD (288 atoms): 383 s on 16 vCPUs (AMD EPYC).", "r²SCAN runs of the wide cell without a guest, in VASP, 2 runs (288 atoms): 930 to 7,071 s each on 32 vCPUs (AMD EPYC).", "r²SCAN relaxation and single point of a guest at one site, in VASP, 28 runs (289 atoms): 3,609 to 11,158 s each on 32 vCPUs (AMD EPYC, Intel Xeon).", "HSE06 single points on r²SCAN's structures, in VASP, 3 runs (289 atoms): 3,067 to 3,757 s each on 32 vCPUs (AMD EPYC).", "PBEsol search for the perfect crystal's volume, in VASP (8 atoms): 41 s on 16 vCPUs (AMD EPYC).", "PBEsol single points on r²SCAN's structures, in VASP, 3 runs (289 atoms): 390 to 606 s each on 32 vCPUs (AMD EPYC, Intel Xeon)."]}